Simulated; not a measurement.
{"material": "Fd-3m TiW(110) [bcc (110)] on P2₁/m Bi₂In₄S₉(001)", "family": "metals on semiconductors and insulators", "design": {"substrate": "Bi2In4S9", "film": "TiW", "fit": 1}, "method": "One abrupt interface between two stoichiometric slabs in vacuum, at 0 K, with the film strained to the substrate. Indices are on the axes of each space group's standard setting. Each crystal was relaxed beforehand in r²SCAN+rVV10 in VASP. The learned potential PET-MAD ranked its faces and endings, and with D3 chose the arrangement, and but for magnetic metals and some other magnets set the film's thinning and inner displacements and each slab's far face, which DFT holds as they are. r²SCAN+rVV10 in our DFT code (PAW, 480 eV, dipole correction) relaxed up to 6 Å on each side of the interface, and the same atoms of each slab alone, for up to three pairs of endings. The values are those of the pair with the highest work of separation less the cost of its two cuts, which is the potential's less what the bare slabs gain in DFT. Band edges are those of the unstrained bulk crystals in HSE06, plus any spin–orbit shift from r²SCAN in VASP, lined up by the atoms' potentials in each slab's middle, and followed to the interface along any field there.", "check_against_measurements": {"summary": "The barriers were compared with published measurements on 249 pairs, whatever face was measured and with a pair's two barriers related by its measured gap, and were 0.45 eV off for electrons and 0.53 for holes (root mean square), with the largest misses on wide gaps. Their differences between two substrates under one metal beat predicting none, though for electrons only narrowly without the gaps of over 5 eV, but those between two metals on one substrate didn't: they were 0.44 eV off against 0.38, though 70% of those measured at 0.2 eV or more had the right sign. The works were compared with those of 62 pairs, mostly from liquid drops on ceramics or glass and then raised by 28% (the median by which the solid metals' calculated surface energies exceed their liquids' measured surface tensions), and were 0.76 J/m² too high on average, most of all on nitrides, SiC and diamond, and their differences were worse than predicting none (1.04 against 0.54 J/m²). The dipole is unchecked. Where two metals' barriers were calculated to differ by 0.65 eV or more, the measured difference was typically a third of that, so a ranking of metals is the calculation's, and may not hold in real contacts. The 25 electron barriers that were calculated at 0.6 eV or less, with 1.5 eV or more for holes, were 0.5 eV too low on average. About a fifth of the library was added after this comparison: most of its magnets, ordered alloys and semimetals, every crystal of over 24 atoms, and those with Pr, Nd or a noble gas. Eleven electron barriers with those metals, seven of them Cr's, were then 0.77 eV off, or 0.43 without Cr on BN, which was 2.2 eV too low. Three more were stopped unfinished.", "properties": {"electron barrier": {"bar": "missed, with an error in a change of substrate of 0.63 eV, against a bar of 0.40 and 1.31 for predicting no change", "least_change_taken_as_resolved": "0.65 eV"}, "hole barrier": {"bar": "missed, with an error in a change of substrate of 0.80 eV, against a bar of 0.40 and 1.71 for predicting no change", "least_change_taken_as_resolved": "0.8 eV"}}, "failed": {"a barrier's change between two metals on one substrate": "an error of 0.44 eV, against a bar of 0.40 and 0.38 for predicting no change", "work of separation": "an error in a change of 1.04 J/m², against a bar of 0.45 and 0.54 for predicting no change"}}, "warnings": ["Only those faces of Bi₂In₄S₉ that have small cells were tried, so it may have one of lower energy.", "TiW is a small ordered cell, which stands for a crystal whose mixed atoms are usually disordered.", "Nothing tests how far the two crystals would react in time, or whether this interface could be grown. Other faces, endings or oxygen contents can give very different values."], "caution": "Some of these results are doubtful; see the notes after them.", "substrate": {"formula": "Bi2In4S9", "space_group": "P2_1/m", "lattice_lengths_A": [11.127, 3.925, 16.244], "face": "(001)", "cells_in_the_ending": 1, "outer_planes_before_relaxing": "Bi, InS₂ at 0.3 Å, S at 0.7 Å, S at 2.6 Å", "on_the_relaxed_bare_face": "each element's outermost atom lies at a depth of 0.0 Å for S, 0.4 Å for Bi and 0.9 Å for In", "hse06_gap_eV": 2.3, "r2scan_rvv10_gap_without_spin_orbit_coupling_eV": 2.06, "spin_orbit_coupling_included": true, "bare_ionisation_energy_eV": 6.29, "bare_electron_affinity_eV": 3.99}, "film": {"formula": "TiW", "space_group": "Fd-3m", "lattice_lengths_A": [6.341, 6.341, 6.341], "face": "(110)", "cells_in_the_ending": 1, "outer_planes_before_relaxing": "Ti₂W₂, Ti₂W₂ at 2.2 Å", "on_the_relaxed_bare_face": "each element's outermost atom lies at a depth of 0.0 Å for Ti and 0.2 Å for W", "note": "The lattice lengths are the unstrained crystal's, and the bare levels the strained film's.", "bare_work_function_eV": 4.61}, "fit": "3 cells of TiW(110) on 2 of Bi₂In₄S₉(001), with [1-1-2] along [010], in 87.3 Å² and 192 atoms; the film is strained by +1.3% and +1.1% in the plane and −1.3% along its normal", "values": {"electron_barrier_eV": 0.02, "hole_barrier_eV": 2.28, "work_of_separation_J_per_m2": 3.26, "shortest_distance_across_A": 2.31, "interface_dipole_eV": 0.6}, "standard_errors": {}, "definitions": {"electron_barrier_eV": "The substrate's conduction edge less the Fermi level.", "hole_barrier_eV": "The Fermi level less the substrate's valence edge.", "work_of_separation_J_per_m2": "The energy to part the interface into two relaxed slabs, with the film still strained.", "shortest_distance_across_A": "The shortest distance between an atom of the substrate and one of the film.", "interface_dipole_eV": "How far joining raises the film's levels against the substrate's, from where a common vacuum level puts them."}, "search": ["the learned potential PET-MAD, with D3's dispersion, relaxed 30 placings of 3 pairs of endings, and has a work of separation of 3.48 J/m² for this one", "Bi₂In₄S₉ ends, before relaxing and in one cell of its face, in Bi, InS₂ at 0.3 Å, S at 0.7 Å, S at 2.6 Å", "TiW ends, before relaxing and in one cell of its face, in Ti₂W₂, Ti₂W₂ at 2.2 Å", "TiW's indices are on its ordered cell's axes, and its (110) is the (110) face of its parent bcc"], "other_endings": ["in the same DFT with Bi₂In₄S₉ ending in Bi, S at 0.3 Å, S at 2.6 Å, InS at 3.0 Å (the cut goes through a plane of InS₂, and leaves it partly filled, with S), which ranks 0.31 J/m² behind: electron barrier 0.52 eV, hole barrier 1.79 eV, dipole +1.66 eV and work of separation 3.01 J/m², with a bare ionisation energy of 4.73 eV for Bi₂In₄S₉ and W–S nearest across (its joined cell's furthest atom, of S, moved 4.52 Å; less sure, for a field in a slab, states deep in a bare slab's gap, a rearranged joined cell, a rearranged bare slab and the start of a reaction or of mixing)", "in the same DFT with Bi₂In₄S₉ ending in S, BiS at 0.4 Å, In at 0.8 Å, S at 1.8 Å, which ranks 0.37 J/m² behind: electron barrier 0.53 eV, hole barrier 1.77 eV, dipole −0.07 eV and work of separation 2.86 J/m², with a bare ionisation energy of 6.45 eV for Bi₂In₄S₉ and W–S nearest across (its joined cell's furthest atom, of S, moved 1.67 Å; less sure, for a rearranged joined cell and the start of a reaction or of mixing)"], "bonding": "shortest distance across 2.31 Å (Ti–S, the film's atom first); contacts within 1.17 times their covalent radii and 0.7 Å of both atoms' shortest: Ti–S 14.9 per nm² at 2.31–2.80 Å, W–S 9.2 per nm² at 2.31–2.54 Å, Ti–Bi 3.4 per nm² at 2.80–3.20 Å, W–Bi 2.3 per nm² at 3.02–3.08 Å, Ti–In 1.1 per nm² at 3.03 Å", "structure": {"cell_A": [[7.85, 0.0, 0.0], [0.0, 11.127, 0.0], [0.0, 0.0, 57.6]], "symbols": "In S S S In S In Bi S S S S Bi In S In S S S In Bi S S In S S In S S Bi In S S S In S In Bi S S S S Bi In S In S S S In Bi S S In S S In S S Bi In S S S In S In Bi S S S S Bi In S In S S S In Bi S S In S S In S S Bi In S S S In S In Bi S S S S Bi In S In S S S In Bi S S In S S In S S Bi Ti Ti W W Ti Ti W W Ti Ti W W Ti Ti W W Ti Ti W W Ti Ti W W Ti Ti W W Ti Ti W W Ti Ti W W Ti Ti W W Ti Ti W W Ti Ti W W Ti Ti W W Ti Ti W W Ti Ti W W Ti Ti W W Ti Ti W W Ti Ti W W", "substrate_atoms": 120, "positions_from_the_learned_potential_A": [[1.53, 2.41, 7.24], [2.25, 0.04, 6.8], [3.44, 3.93, 7.22], [0.83, 8.09, 8.56], [0.33, 10.59, 8.45], [0.98, 1.74, 9.59], [3.09, 3.48, 10.07], [2.8, 7.76, 10.4], [2.9, 10.3, 10.63], [1.1, 5.03, 10.76], [2.94, 2.37, 12.37], [0.98, 8.26, 12.72], [0.98, 10.91, 12.89], [0.98, 3.94, 13.2], [2.94, 5.41, 14.22], [2.94, 7.96, 14.61], [2.94, 10.6, 14.69], [0.98, 2.64, 15.55], [0.98, 7.98, 16.22], [2.94, 3.93, 16.33], [0.98, 10.96, 18.09], [2.94, 5.21, 18.42], [2.94, 1.67, 18.43], [0.98, 6.85, 18.46], [2.94, 8.85, 18.81], [0.98, 10.97, 20.68], [2.94, 1.84, 21.03], [0.98, 7.02, 21.05], [0.98, 3.49, 21.07], [2.94, 8.86, 21.4], [0.98, 4.77, 23.15], [2.94, 0.72, 23.27], [2.94, 6.06, 23.94], [0.98, 9.23, 24.8], [0.98, 0.73, 24.88], [0.98, 3.29, 25.27], [2.94, 4.76, 26.29], [2.94, 8.91, 26.6], [2.94, 0.43, 26.77], [0.98, 6.32, 27.11], [2.94, 3.59, 28.57], [0.98, 9.48, 28.91], [0.98, 1.0, 29.09], [0.98, 5.15, 29.4], [2.94, 6.63, 30.42], [2.94, 9.18, 30.81], [2.94, 0.69, 30.89], [0.98, 3.85, 31.74], [0.98, 9.19, 32.41], [2.94, 5.14, 32.53], [1.04, 0.93, 33.41], [2.87, 6.33, 34.62], [1.15, 3.11, 35.07], [0.84, 8.15, 34.93], [2.93, 0.07, 35.04], [0.66, 0.36, 38.0], [2.77, 2.31, 36.92], [0.28, 7.83, 38.23], [0.31, 4.51, 37.92], [2.89, 9.17, 37.21], [5.45, 2.41, 7.24], [6.18, 0.04, 6.8], [7.36, 3.93, 7.22], [4.75, 8.09, 8.56], [4.26, 10.59, 8.45], [4.9, 1.74, 9.59], [7.01, 3.48, 10.07], [6.72, 7.76, 10.4], [6.82, 10.3, 10.63], [5.03, 5.03, 10.76], [6.87, 2.37, 12.37], [4.91, 8.26, 12.72], [4.91, 10.91, 12.89], [4.91, 3.94, 13.2], [6.87, 5.41, 14.22], [6.87, 7.96, 14.61], [6.87, 10.6, 14.69], [4.91, 2.64, 15.55], [4.91, 7.98, 16.22], [6.87, 3.93, 16.33], [4.91, 10.96, 18.09], [6.87, 5.21, 18.42], [6.87, 1.67, 18.43], [4.91, 6.85, 18.46], [6.87, 8.85, 18.81], [4.91, 10.97, 20.68], [6.87, 1.84, 21.03], [4.91, 7.02, 21.05], [4.91, 3.49, 21.07], [6.87, 8.86, 21.4], [4.91, 4.77, 23.15], [6.87, 0.72, 23.27], [6.87, 6.06, 23.94], [4.91, 9.23, 24.8], [4.91, 0.73, 24.88], [4.91, 3.29, 25.27], [6.87, 4.76, 26.29], [6.87, 8.91, 26.6], [6.87, 0.43, 26.77], [4.91, 6.32, 27.11], [6.87, 3.59, 28.57], [4.91, 9.48, 28.91], [4.91, 1.0, 29.09], [4.91, 5.15, 29.4], [6.87, 6.63, 30.42], [6.87, 9.18, 30.81], [6.87, 0.69, 30.89], [4.91, 3.85, 31.74], [4.91, 9.19, 32.41], [6.87, 5.14, 32.53], [4.82, 1.08, 33.5], [6.84, 6.17, 34.68], [4.69, 3.14, 35.13], [4.9, 7.8, 34.61], [6.85, 0.15, 34.86], [5.46, 1.1, 38.06], [6.87, 2.53, 36.23], [3.06, 6.23, 38.17], [5.29, 4.2, 38.12], [5.83, 9.27, 37.08], [0.37, 10.7, 50.8], [0.33, 2.38, 50.8], [5.59, 4.22, 50.63], [5.57, 1.45, 50.62], [6.89, 3.3, 48.55], [4.28, 2.37, 48.55], [6.9, 0.51, 48.59], [1.66, 1.45, 48.59], [0.35, 10.71, 46.35], [0.35, 2.37, 46.35], [5.59, 4.22, 46.35], [5.59, 1.44, 46.35], [6.91, 3.29, 44.12], [4.29, 2.36, 44.14], [6.89, 0.52, 44.15], [1.67, 1.44, 44.13], [0.38, 10.71, 41.94], [0.36, 2.36, 41.89], [5.64, 4.2, 41.96], [5.58, 1.45, 41.92], [6.9, 3.24, 39.61], [4.26, 2.41, 39.59], [6.91, 0.45, 39.8], [1.76, 1.54, 39.76], [2.99, 3.28, 50.8], [2.95, 6.09, 50.8], [0.36, 7.93, 50.63], [0.34, 5.15, 50.62], [1.66, 7.01, 48.55], [6.89, 6.08, 48.55], [1.66, 4.22, 48.59], [4.27, 5.16, 48.59], [2.97, 3.3, 46.35], [2.97, 6.08, 46.35], [0.35, 7.93, 46.35], [0.35, 5.15, 46.35], [1.65, 7.01, 44.17], [6.9, 6.07, 44.13], [1.66, 4.22, 44.14], [4.3, 5.14, 44.17], [3.01, 3.29, 41.94], [2.95, 6.1, 42.05], [0.33, 7.93, 41.98], [0.35, 5.14, 41.88], [1.67, 7.0, 39.88], [6.88, 5.99, 39.47], [1.72, 4.24, 39.75], [4.27, 5.19, 39.94], [5.6, 6.99, 50.8], [5.56, 9.8, 50.8], [2.98, 0.51, 50.63], [2.96, 8.86, 50.62], [4.27, 10.72, 48.55], [1.66, 9.79, 48.55], [4.28, 7.93, 48.59], [6.89, 8.86, 48.59], [5.59, 7.01, 46.35], [5.59, 9.79, 46.35], [2.97, 0.52, 46.35], [2.97, 8.86, 46.35], [4.26, 10.73, 44.13], [1.66, 9.79, 44.13], [4.27, 7.94, 44.14], [6.89, 8.86, 44.16], [5.6, 6.99, 41.9], [5.53, 9.82, 41.97], [2.98, 0.52, 41.86], [2.95, 8.88, 41.88], [4.25, 10.63, 39.55], [1.56, 9.83, 39.58], [4.25, 7.92, 39.73], [6.78, 8.85, 39.88]], "relaxed_positions_A": [[1.53, 2.41, 7.24], [2.25, 0.04, 6.8], [3.44, 3.93, 7.22], [0.83, 8.09, 8.56], [0.33, 10.59, 8.45], [0.98, 1.74, 9.59], [3.09, 3.48, 10.07], [2.8, 7.76, 10.4], [2.9, 10.3, 10.63], [1.1, 5.03, 10.76], [2.94, 2.37, 12.37], [0.98, 8.26, 12.72], [0.98, 10.91, 12.89], [0.98, 3.94, 13.2], [2.94, 5.41, 14.22], [2.94, 7.96, 14.61], [2.94, 10.6, 14.69], [0.98, 2.64, 15.55], [0.98, 7.98, 16.22], [2.94, 3.93, 16.33], [0.98, 10.96, 18.09], [2.94, 5.21, 18.42], [2.94, 1.67, 18.43], [0.98, 6.85, 18.46], [2.94, 8.85, 18.81], [0.98, 10.97, 20.68], [2.94, 1.84, 21.03], [0.98, 7.02, 21.05], [0.98, 3.49, 21.07], [2.94, 8.86, 21.4], [0.98, 4.77, 23.15], [2.94, 0.72, 23.27], [2.94, 6.06, 23.94], [0.98, 9.23, 24.8], [0.98, 0.73, 24.88], [0.98, 3.29, 25.27], [2.94, 4.76, 26.29], [2.94, 8.91, 26.6], [2.94, 0.43, 26.77], [0.98, 6.32, 27.11], [2.94, 3.59, 28.57], [0.98, 9.48, 28.91], [0.98, 1.0, 29.09], [0.98, 5.15, 29.4], [2.94, 6.63, 30.42], [2.94, 9.18, 30.81], [2.94, 0.69, 30.89], [0.98, 3.85, 31.74], [0.98, 9.19, 32.41], [2.94, 5.14, 32.53], [1.08, 0.96, 33.46], [2.86, 6.38, 34.59], [1.21, 3.11, 35.06], [0.81, 8.21, 34.97], [2.96, 0.02, 35.05], [0.7, 0.29, 38.04], [2.83, 2.34, 36.95], [0.27, 7.82, 38.28], [0.39, 4.54, 37.96], [2.9, 9.16, 37.33], [5.45, 2.41, 7.24], [6.18, 0.04, 6.8], [7.36, 3.93, 7.22], [4.75, 8.09, 8.56], [4.26, 10.59, 8.45], [4.9, 1.74, 9.59], [7.01, 3.48, 10.07], [6.72, 7.76, 10.4], [6.82, 10.3, 10.63], [5.03, 5.03, 10.76], [6.87, 2.37, 12.37], [4.91, 8.26, 12.72], [4.91, 10.91, 12.89], [4.91, 3.94, 13.2], [6.87, 5.41, 14.22], [6.87, 7.96, 14.61], [6.87, 10.6, 14.69], [4.91, 2.64, 15.55], [4.91, 7.98, 16.22], [6.87, 3.93, 16.33], [4.91, 10.96, 18.09], [6.87, 5.21, 18.42], [6.87, 1.67, 18.43], [4.91, 6.85, 18.46], [6.87, 8.85, 18.81], [4.91, 10.97, 20.68], [6.87, 1.84, 21.03], [4.91, 7.02, 21.05], [4.91, 3.49, 21.07], [6.87, 8.86, 21.4], [4.91, 4.77, 23.15], [6.87, 0.72, 23.27], [6.87, 6.06, 23.94], [4.91, 9.23, 24.8], [4.91, 0.73, 24.88], [4.91, 3.29, 25.27], [6.87, 4.76, 26.29], [6.87, 8.91, 26.6], [6.87, 0.43, 26.77], [4.91, 6.32, 27.11], [6.87, 3.59, 28.57], [4.91, 9.48, 28.91], [4.91, 1.0, 29.09], [4.91, 5.15, 29.4], [6.87, 6.63, 30.42], [6.87, 9.18, 30.81], [6.87, 0.69, 30.89], [4.91, 3.85, 31.74], [4.91, 9.19, 32.41], [6.87, 5.14, 32.53], [4.86, 1.09, 33.56], [6.87, 6.14, 34.68], [4.75, 3.15, 35.14], [4.93, 7.79, 34.67], [6.9, 0.18, 34.92], [5.55, 1.19, 38.12], [6.93, 2.62, 36.31], [3.11, 6.36, 38.18], [5.31, 4.3, 38.17], [5.81, 9.38, 37.11], [0.34, 10.66, 50.84], [0.3, 2.35, 50.83], [5.56, 4.18, 50.66], [5.54, 1.41, 50.66], [6.86, 3.26, 48.59], [4.25, 2.33, 48.59], [6.87, 0.47, 48.63], [1.63, 1.41, 48.63], [0.32, 10.68, 46.39], [0.32, 2.33, 46.39], [5.56, 4.18, 46.39], [5.56, 1.4, 46.39], [6.87, 3.25, 44.14], [4.27, 2.31, 44.19], [6.87, 0.49, 44.19], [1.63, 1.42, 44.19], [0.36, 10.66, 42.0], [0.34, 2.32, 41.91], [5.59, 4.16, 41.99], [5.55, 1.41, 41.98], [6.87, 3.18, 39.59], [4.22, 2.4, 39.64], [6.92, 0.38, 39.86], [1.75, 1.53, 39.82], [2.96, 3.25, 50.84], [2.92, 6.05, 50.83], [0.33, 7.89, 50.66], [0.31, 5.12, 50.66], [1.63, 6.97, 48.59], [6.87, 6.04, 48.59], [1.64, 4.18, 48.63], [4.24, 5.12, 48.63], [2.94, 3.26, 46.39], [2.94, 6.04, 46.39], [0.32, 7.89, 46.39], [0.32, 5.11, 46.39], [1.63, 6.97, 44.21], [6.86, 6.04, 44.16], [1.63, 4.17, 44.2], [4.26, 5.1, 44.21], [2.99, 3.26, 42.0], [2.91, 6.06, 42.1], [0.3, 7.9, 42.04], [0.3, 5.09, 41.93], [1.64, 6.94, 39.92], [6.82, 5.96, 39.45], [1.67, 4.17, 39.85], [4.19, 5.18, 40.0], [5.58, 6.95, 50.84], [5.53, 9.76, 50.83], [2.95, 0.47, 50.66], [2.93, 8.82, 50.66], [4.25, 10.68, 48.59], [1.63, 9.75, 48.59], [4.25, 7.89, 48.63], [6.86, 8.83, 48.63], [5.56, 6.97, 46.39], [5.56, 9.75, 46.39], [2.94, 0.48, 46.39], [2.94, 8.82, 46.39], [4.23, 10.68, 44.16], [1.64, 9.77, 44.19], [4.25, 7.9, 44.2], [6.85, 8.83, 44.2], [5.56, 6.97, 41.93], [5.52, 9.81, 42.02], [2.97, 0.5, 41.92], [2.91, 8.85, 41.94], [4.26, 10.64, 39.61], [1.54, 9.82, 39.69], [4.25, 7.93, 39.81], [6.74, 8.82, 39.93]], "largest_force_eV_per_A": 0.062}, "notes_on_the_results": {"known_limit": "Against measurements of liquid metals on crystals with a gap, this method's works of separation did worse than predicting no change. They are those of ideal, clean faces, and can be many times the measured ones, above all on diamond, SiC and nitrides. Bi₂In₄S₉'s gap here, which adds spin–orbit shifts from r²SCAN in VASP to HSE06's edges at a set of k-points, is probably wider than HSE06's own. ", "warnings": ["The joined cell has rearranged, moving an atom of S in Bi₂In₄S₉ by 2.8 Å, and another search could end elsewhere.", "The crystals have begun to react or mix, and the values include that. These atoms have lost at least half of their shortest bonds to their own crystal, and are bonded to the other: 2 S of Bi₂In₄S₉ (from In to W) and 1 S of Bi₂In₄S₉ (from Bi to Ti)."]}, "run_times": ["structure search with the learned potential PET-MAD and D3 (192 atoms): 553 s on 16 vCPUs (AMD EPYC).", "r²SCAN+rVV10 potentials and edges of a bulk crystal in our DFT code (30 atoms): 28 s on 16 vCPUs (AMD EPYC).", "HSE06 band edges of a bulk crystal in our DFT code (30 atoms): 12 s on 60 vCPUs (AMD EPYC).", "r²SCAN+rVV10 relaxation of a slab in our DFT code, 7 runs (72 to 192 atoms): 80 to 993 s each on 16 vCPUs (AMD EPYC, Intel Xeon).", "r²SCAN+rVV10 single point of a slab in our DFT code, 3 runs (192 atoms): 498 to 755 s each on 60 vCPUs (AMD EPYC, Intel Xeon).", "r²SCAN+rVV10 single point of a slab in our DFT code, 4 runs (72 to 120 atoms): 62 to 204 s each on 16 vCPUs (AMD EPYC)."]}